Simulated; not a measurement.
{"material": "I-42d CuPN₂(101) on P4/nmm LaSF(001)", "family": "junctions of semiconductors and insulators", "design": {"substrate": "LaSF", "film": "CuPN2", "fit": 1}, "method": "One abrupt interface between two stoichiometric slabs in vacuum, at 0 K, with the film strained to the substrate. Indices are on the axes of each space group's standard setting. Each crystal was relaxed beforehand in r²SCAN+rVV10 in VASP. The learned potential PET-MAD ranked its faces and endings, and with D3 chose the arrangement, and but for magnetic metals and some other magnets set the film's thinning and inner displacements and each slab's far face, which DFT holds as they are. r²SCAN+rVV10 in our DFT code (PAW, 480 eV, dipole correction) relaxed up to 6 Å on each side of the interface, and the same atoms of each slab alone, for up to three pairs of endings. The values are those of the pair with the highest work of separation less the cost of its two cuts, which is the potential's less what the bare slabs gain in DFT. Band edges are those of the unstrained bulk crystals in HSE06, plus any spin–orbit shift from r²SCAN in VASP, lined up by the atoms' potentials in each slab's middle, and followed to the interface along any field there.", "check_against_measurements": {"summary": "The valence offsets were compared with published measurements on 103 pairs, whatever face was measured, and the conduction offsets on 40, many of them derived from measured gaps. They were 0.91 and 0.93 eV off (root mean square). Half of the valence offsets were within 0.38 eV, but 19 missed by over 1 eV, and the worst by 3.9 eV. Sorted afterwards, those with a face that is said to be made neutral by a partly filled plane, or with a warning of a field, did no better than predicting no change, and those with a gap of over 6 eV were about 1.2 eV off. The work and the dipole are unchecked. About a fifth of the library was added after this comparison: most of its magnets, ordered alloys and semimetals, every crystal of over 24 atoms, and those with Pr, Nd or a noble gas.", "properties": {"valence offset": {"bar": "missed, with a mean error in a change of 0.92 eV, against a bar of 0.35 and 1.76 for predicting no change", "least_change_taken_as_resolved": "0.95 eV"}, "conduction offset": {"bar": "missed, with a mean error in a change of 0.70 eV, against a bar of 0.35 and 1.42 for predicting no change", "least_change_taken_as_resolved": "0.95 eV"}}}, "known_limit": "Our DFT code often warns that a k-mesh, which is shifted off Γ, lacks the crystal's symmetry. For 107 bulk crystals with that warning, the HSE06 gaps were within 0.1 eV of VASP's. Its effect on the slabs is untested.", "warnings": ["Nothing tests how far the two crystals would react in time, or whether this interface could be grown. Other faces, endings or oxygen contents can give very different values."], "caution": "Some of these results are doubtful; see the notes after them.", "substrate": {"formula": "LaSF", "space_group": "P4/nmm", "lattice_lengths_A": [4.039, 4.039, 6.932], "face": "(001)", "cells_in_the_ending": 1, "outer_planes_before_relaxing": "S, La at 0.8 Å, F₂ at 2.4 Å", "on_the_relaxed_bare_face": "each element's outermost atom lies at a depth of 0.0 Å for S, 0.9 Å for La and 2.5 Å for F", "hse06_gap_eV": 2.35, "r2scan_rvv10_gap_without_spin_orbit_coupling_eV": 1.82, "spin_orbit_coupling_included": true, "bare_ionisation_energy_eV": 7.01, "bare_electron_affinity_eV": 4.66}, "film": {"formula": "CuPN2", "space_group": "I-42d", "lattice_lengths_A": [4.45, 4.45, 7.667], "face": "(101)", "cells_in_the_ending": 2, "outer_planes_before_relaxing": "Cu, N at 0.5 Å, Cu at 1.0 Å, P₂N₂ at 1.8 Å", "on_the_relaxed_bare_face": "each element's outermost atom lies at a depth of 0.0 Å for Cu, 0.1 Å for N and 1.5 Å for P", "note": "The lattice lengths are the unstrained crystal's, and the bare levels the strained film's.", "hse06_gap_eV": 3.29, "r2scan_rvv10_gap_without_spin_orbit_coupling_eV": 2.12, "spin_orbit_coupling_included": true, "bare_ionisation_energy_eV": 6.23, "bare_electron_affinity_eV": 2.94}, "fit": "4 cells of CuPN₂(101) on 5 of LaSF(001), with [010] along [120], in 81.6 Å² and 250 atoms; the film is strained by +1.9% and +1.5% in the plane and −1.2% along its normal", "values": {"valence_offset_eV": 0.46, "conduction_offset_eV": 1.39, "work_of_separation_J_per_m2": 1.11, "shortest_distance_across_A": 2.17, "interface_dipole_eV": -0.32, "alignment": "staggered (type II), with the lower conduction edge in LaSF and the higher valence edge in CuPN₂"}, "standard_errors": {}, "definitions": {"valence_offset_eV": "The film's valence edge less the substrate's.", "conduction_offset_eV": "The film's conduction edge less the substrate's.", "work_of_separation_J_per_m2": "The energy to part the interface into two relaxed slabs, with the film still strained.", "shortest_distance_across_A": "The shortest distance between an atom of the substrate and one of the film.", "interface_dipole_eV": "How far joining raises the film's levels against the substrate's, from where a common vacuum level puts them."}, "search": ["the learned potential PET-MAD, with D3's dispersion, relaxed 32 placings, and has a work of separation of 1.20 J/m² for this one", "LaSF ends, before relaxing and in one cell of its face, in S, La at 0.8 Å, F₂ at 2.4 Å", "CuPN₂(101) is made neutral by a partly filled outer plane, and ends, before relaxing and in 2 cells of its face, in Cu, N at 0.5 Å, Cu at 1.0 Å, P₂N₂ at 1.8 Å"], "other_endings": [], "bonding": "shortest distance across 2.17 Å (Cu–S, the film's atom first); contacts within 1.17 times their covalent radii and 0.7 Å of both atoms' shortest: Cu–S 4.9 per nm² at 2.17–2.20 Å, N–La 2.5 per nm² at 2.65–2.99 Å, Cu–La 1.2 per nm² at 2.87 Å", "structure": {"cell_A": [[4.039, 8.077, 0.0], [-8.077, 4.039, 0.0], [0.0, 0.0, 53.76]], "symbols": "S La F F La S S La F F La S S La F F La S S La F F La S S La F F La S S La F F La S S La F F La S S La F F La S S La F F La S S La F F La S S La F F La S S La F F La S S La F F La S S La F F La S S La F F La S Cu N Cu N N P P N N P P N N Cu Cu N N Cu Cu N N P P N N P P N N Cu Cu N N Cu Cu N N P P N N P P N N Cu Cu N N Cu Cu N N P P N N P P N N Cu Cu N N Cu Cu N N P P N N P P N N Cu N Cu Cu N Cu N N P P N N P P N N Cu Cu N N Cu Cu N N P P N N P P N N Cu Cu N N Cu Cu N N P P N N P P N N Cu Cu N N Cu Cu N N P P N N P P N N Cu Cu N N Cu Cu N N P P N N P P N N Cu N Cu", "substrate_atoms": 90, "positions_from_the_learned_potential_A": [[-2.02, 4.04, 6.95], [-4.03, 6.05, 7.85], [-4.03, 4.03, 9.47], [-2.02, 6.05, 9.46], [-2.02, 4.04, 11.07], [-4.04, 6.06, 11.89], [-2.02, 4.04, 14.0], [-4.04, 6.06, 14.82], [-4.04, 4.04, 16.41], [-2.02, 6.06, 16.41], [-2.02, 4.04, 18.0], [-4.04, 6.06, 18.83], [-2.02, 4.04, 20.93], [-4.02, 6.07, 21.76], [-4.06, 4.08, 23.33], [-2.0, 6.05, 23.38], [-2.06, 4.01, 25.04], [-4.11, 6.18, 25.66], [-2.02, 8.08, 6.95], [-4.03, 10.09, 7.85], [-4.03, 8.07, 9.47], [-2.02, 10.09, 9.46], [-2.02, 8.08, 11.07], [-4.04, 10.1, 11.89], [-2.02, 8.08, 14.0], [-4.04, 10.1, 14.82], [-4.04, 8.08, 16.41], [-2.02, 10.1, 16.41], [-2.02, 8.08, 18.0], [-4.04, 10.1, 18.83], [-2.02, 8.08, 20.93], [-4.04, 10.08, 21.75], [-4.04, 8.11, 23.36], [-2.05, 10.11, 23.34], [-1.94, 8.04, 25.06], [-3.99, 10.16, 25.85], [-6.06, 4.04, 6.95], [0.0, 2.01, 7.85], [-4.03, 12.11, 9.47], [-6.06, 6.05, 9.46], [-6.06, 4.04, 11.07], [-0.0, 2.02, 11.89], [-6.06, 4.04, 14.0], [-0.0, 2.02, 14.82], [0.0, 0.0, 16.41], [-6.06, 6.06, 16.41], [-6.06, 4.04, 18.0], [-0.0, 2.02, 18.83], [-6.06, 4.04, 20.93], [-0.01, 2.03, 21.73], [4.03, 8.07, 23.36], [-6.09, 6.07, 23.33], [-6.1, 4.1, 24.88], [-0.0, 1.98, 25.86], [-6.06, 8.08, 6.95], [0.0, 6.05, 7.85], [0.01, 4.03, 9.47], [2.02, 6.05, 9.46], [-6.06, 8.08, 11.07], [0.0, 6.06, 11.89], [2.02, 4.04, 14.0], [0.0, 6.06, 14.82], [-0.0, 4.04, 16.41], [2.02, 6.06, 16.41], [2.02, 4.04, 18.0], [0.0, 6.06, 18.83], [2.02, 4.04, 20.93], [0.0, 6.05, 21.77], [0.02, 4.02, 23.36], [2.06, 6.07, 23.41], [1.99, 4.03, 24.99], [0.1, 6.0, 25.8], [2.02, 8.08, 6.95], [0.0, 10.09, 7.85], [0.01, 8.07, 9.47], [-2.02, 2.02, 9.46], [2.02, 8.08, 11.07], [0.0, 10.1, 11.89], [2.02, 8.08, 14.0], [0.0, 10.1, 14.82], [-0.0, 8.08, 16.41], [-2.02, 2.02, 16.41], [2.02, 8.08, 18.0], [0.0, 10.1, 18.83], [2.02, 8.08, 20.93], [-0.0, 10.09, 21.76], [0.04, 8.02, 23.37], [-1.97, 1.98, 23.34], [2.08, 8.11, 24.98], [-4.04, 2.07, 25.51], [-2.2, 2.97, 46.81], [-1.99, 1.14, 46.7], [-0.22, 1.73, 45.98], [-0.16, 8.31, 45.39], [-7.2, 4.21, 45.4], [1.44, 8.77, 45.31], [-5.59, 4.71, 45.38], [-4.7, 3.42, 44.75], [2.36, 7.41, 44.78], [-3.12, 3.46, 44.33], [-4.1, 11.49, 44.34], [-2.55, 1.89, 44.07], [-3.54, 9.95, 44.07], [-0.61, 2.18, 43.42], [-1.61, 10.27, 43.49], [-1.01, 8.33, 42.88], [-0.02, 0.24, 42.89], [0.88, 9.03, 42.39], [-6.2, 5.01, 42.4], [1.82, 7.31, 41.64], [-5.25, 3.27, 41.64], [3.41, 7.78, 41.48], [-3.66, 3.74, 41.48], [-2.73, 2.45, 40.99], [-3.74, 10.53, 40.99], [-1.13, 2.48, 40.53], [-2.14, 10.55, 40.53], [-0.56, 0.93, 40.36], [-1.57, 9.01, 40.36], [-6.69, 5.23, 39.59], [0.38, 9.27, 39.59], [1.0, 7.31, 39.09], [-6.07, 3.27, 39.09], [2.91, 8.02, 38.6], [-4.16, 3.98, 38.6], [-4.22, 10.34, 37.83], [-3.21, 2.26, 37.83], [-2.64, 10.8, 37.66], [-1.63, 2.72, 37.66], [-0.7, 1.43, 37.18], [-1.71, 9.51, 37.18], [-7.17, 5.5, 36.73], [-0.11, 9.54, 36.73], [-6.6, 3.95, 36.56], [0.47, 7.99, 36.56], [-4.65, 4.21, 35.78], [2.41, 8.25, 35.78], [3.03, 6.29, 35.29], [-4.03, 2.26, 35.29], [-3.13, 11.04, 34.79], [-2.12, 2.97, 34.79], [-2.18, 9.32, 34.02], [-1.18, 1.25, 34.02], [-0.6, 9.78, 33.86], [0.41, 1.71, 33.86], [-6.74, 4.45, 33.38], [0.33, 8.49, 33.38], [-5.14, 4.49, 32.9], [1.92, 8.54, 32.9], [-4.57, 2.94, 32.74], [2.49, 6.99, 32.75], [-2.64, 3.21, 31.98], [-3.67, 11.26, 31.94], [-3.02, 9.33, 31.53], [-2.03, 1.26, 31.48], [-1.12, 10.1, 30.87], [-0.14, 2.06, 30.89], [-0.24, 8.34, 30.26], [-7.28, 4.4, 30.23], [1.33, 8.84, 30.02], [-5.63, 4.79, 29.98], [-4.7, 3.53, 29.52], [2.27, 7.59, 29.45], [-3.06, 3.54, 29.05], [-4.27, 11.31, 29.75], [-2.63, 1.95, 28.95], [-3.61, 10.0, 29.11], [-2.66, 9.52, 27.47], [-1.29, 8.2, 27.65], [0.23, 9.39, 27.54], [-0.18, 7.01, 46.81], [0.03, 5.18, 46.7], [1.8, 5.77, 45.98], [-2.17, 4.27, 45.39], [-5.18, 8.25, 45.4], [-0.58, 4.73, 45.31], [-3.57, 8.75, 45.38], [-2.68, 7.46, 44.75], [0.35, 3.37, 44.78], [-1.11, 7.49, 44.33], [-6.11, 7.45, 44.34], [-0.53, 5.93, 44.07], [-5.56, 5.91, 44.07], [1.4, 6.22, 43.42], [-3.63, 6.23, 43.49], [-3.03, 4.29, 42.88], [2.0, 4.28, 42.89], [-1.14, 4.99, 42.39], [-4.18, 9.05, 42.4], [-0.2, 3.27, 41.64], [-3.23, 7.31, 41.64], [1.39, 3.74, 41.48], [-1.64, 7.78, 41.48], [-0.71, 6.49, 40.99], [-5.76, 6.49, 40.99], [0.89, 6.52, 40.53], [-4.16, 6.52, 40.53], [1.46, 4.97, 40.36], [-3.59, 4.97, 40.36], [-4.67, 9.27, 39.59], [-1.64, 5.23, 39.59], [-1.02, 3.27, 39.09], [-4.05, 7.31, 39.09], [0.89, 3.98, 38.6], [-2.14, 8.02, 38.6], [-6.24, 6.3, 37.83], [-1.19, 6.3, 37.83], [-4.66, 6.76, 37.66], [0.39, 6.76, 37.66], [1.32, 5.47, 37.18], [-3.73, 5.47, 37.18], [-5.16, 9.54, 36.73], [-2.13, 5.5, 36.73], [-4.58, 7.99, 36.56], [-1.55, 3.95, 36.56], [-2.64, 8.25, 35.78], [0.39, 4.21, 35.78], [1.01, 2.26, 35.29], [-2.01, 6.29, 35.29], [-5.15, 7.01, 34.79], [-0.1, 7.01, 34.79], [-4.2, 5.28, 34.02], [0.84, 5.28, 34.02], [-2.62, 5.74, 33.86], [2.43, 5.74, 33.86], [-4.72, 8.49, 33.38], [-1.69, 4.45, 33.38], [-3.12, 8.51, 32.93], [-0.09, 4.49, 32.92], [-2.54, 6.97, 32.76], [0.48, 2.94, 32.75], [-0.6, 7.25, 31.96], [-5.67, 7.23, 31.96], [-5.07, 5.31, 31.49], [0.02, 5.32, 31.52], [-3.16, 5.94, 30.96], [1.96, 6.0, 30.91], [-2.18, 4.26, 30.31], [-5.28, 8.29, 30.3], [-0.59, 4.76, 30.06], [-3.69, 8.69, 30.12], [-2.77, 7.44, 29.68], [0.32, 3.5, 29.58], [-1.21, 7.53, 29.11], [-6.2, 7.61, 28.92], [-0.55, 6.03, 29.08], [-5.64, 6.01, 28.93], [-4.14, 5.6, 27.78], [-2.76, 4.23, 27.64], [-1.19, 5.27, 27.39]], "relaxed_positions_A": [[-2.02, 4.04, 6.95], [-4.03, 6.05, 7.85], [-4.03, 4.03, 9.47], [-2.02, 6.05, 9.46], [-2.02, 4.04, 11.07], [-4.04, 6.06, 11.89], [-2.02, 4.04, 14.0], [-4.04, 6.06, 14.82], [-4.04, 4.04, 16.41], [-2.02, 6.06, 16.41], [-2.02, 4.04, 18.0], [-4.04, 6.06, 18.83], [-2.02, 4.04, 20.93], [-4.01, 6.08, 21.78], [-4.04, 4.07, 23.31], [-1.98, 6.05, 23.39], [-2.01, 4.02, 24.98], [-4.1, 6.14, 25.61], [-2.02, 8.08, 6.95], [-4.03, 10.09, 7.85], [-4.03, 8.07, 9.47], [-2.02, 10.09, 9.46], [-2.02, 8.08, 11.07], [-4.04, 10.1, 11.89], [-2.02, 8.08, 14.0], [-4.04, 10.1, 14.82], [-4.04, 8.08, 16.41], [-2.02, 10.1, 16.41], [-2.02, 8.08, 18.0], [-4.04, 10.1, 18.83], [-2.02, 8.08, 20.93], [-4.03, 10.07, 21.75], [-4.06, 8.11, 23.33], [-2.03, 10.1, 23.33], [-1.9, 8.03, 25.19], [-3.98, 10.16, 25.87], [-6.06, 4.04, 6.95], [0.0, 2.01, 7.85], [-4.03, 12.11, 9.47], [-6.06, 6.05, 9.46], [-6.06, 4.04, 11.07], [0.0, 2.02, 11.89], [-6.06, 4.04, 14.0], [0.0, 2.02, 14.82], [0.0, 0.0, 16.41], [-6.06, 6.06, 16.41], [-6.06, 4.04, 18.0], [0.0, 2.02, 18.83], [-6.06, 4.04, 20.93], [-0.0, 2.03, 21.72], [4.03, 8.05, 23.34], [-6.1, 6.06, 23.31], [-6.09, 4.06, 24.82], [0.02, 1.96, 25.86], [-6.06, 8.08, 6.95], [0.0, 6.05, 7.85], [0.01, 4.03, 9.47], [2.02, 6.05, 9.46], [-6.06, 8.08, 11.07], [0.0, 6.06, 11.89], [2.02, 4.04, 14.0], [0.0, 6.06, 14.82], [0.0, 4.04, 16.41], [2.02, 6.06, 16.41], [2.02, 4.04, 18.0], [0.0, 6.06, 18.83], [2.02, 4.04, 20.93], [-0.01, 6.05, 21.77], [0.02, 4.02, 23.35], [2.04, 6.06, 23.42], [2.01, 4.02, 24.93], [0.09, 5.96, 25.88], [2.02, 8.08, 6.95], [0.0, 10.09, 7.85], [0.01, 8.07, 9.47], [-2.02, 2.02, 9.46], [2.02, 8.08, 11.07], [0.0, 10.1, 11.89], [2.02, 8.08, 14.0], [0.0, 10.1, 14.82], [0.0, 8.08, 16.41], [-2.02, 2.02, 16.41], [2.02, 8.08, 18.0], [0.0, 10.1, 18.83], [2.02, 8.08, 20.93], [-0.0, 10.09, 21.78], [0.03, 8.01, 23.39], [-1.97, 1.99, 23.32], [2.08, 8.1, 24.91], [-4.0, 2.08, 25.53], [-2.26, 3.01, 46.97], [-2.05, 1.18, 46.87], [-0.28, 1.77, 46.15], [-0.22, 8.35, 45.56], [-7.26, 4.25, 45.57], [1.38, 8.81, 45.47], [-5.66, 4.75, 45.55], [-4.76, 3.46, 44.92], [2.3, 7.44, 44.95], [-3.19, 3.49, 44.5], [-4.16, 11.53, 44.51], [-2.62, 1.93, 44.24], [-3.6, 9.99, 44.24], [-0.68, 2.22, 43.59], [-1.67, 10.31, 43.66], [-1.07, 8.37, 43.04], [-0.08, 0.28, 43.06], [0.81, 9.07, 42.56], [-6.27, 5.05, 42.57], [1.76, 7.35, 41.81], [-5.31, 3.31, 41.81], [3.35, 7.82, 41.65], [-3.72, 3.78, 41.64], [-2.8, 2.49, 41.15], [-3.81, 10.57, 41.15], [-1.2, 2.51, 40.7], [-2.2, 10.59, 40.7], [-0.62, 0.97, 40.53], [-1.63, 9.04, 40.53], [-6.75, 5.27, 39.75], [0.32, 9.31, 39.75], [0.94, 7.35, 39.26], [-6.13, 3.31, 39.26], [2.85, 8.06, 38.77], [-4.22, 4.02, 38.77], [-4.28, 10.38, 38.0], [-3.27, 2.3, 38.0], [-2.7, 10.84, 37.83], [-1.69, 2.76, 37.83], [-0.76, 1.47, 37.35], [-1.77, 9.55, 37.35], [-7.24, 5.54, 36.89], [-0.17, 9.57, 36.89], [-6.66, 3.99, 36.73], [0.41, 8.03, 36.73], [-4.72, 4.25, 35.95], [2.35, 8.29, 35.95], [2.97, 6.33, 35.46], [-4.1, 2.29, 35.46], [-3.19, 11.08, 34.96], [-2.18, 3.0, 34.96], [-2.25, 9.36, 34.19], [-1.24, 1.28, 34.19], [-0.66, 9.82, 34.02], [0.35, 1.74, 34.02], [-6.8, 4.49, 33.55], [0.26, 8.53, 33.55], [-5.2, 4.53, 33.07], [1.85, 8.58, 33.07], [-4.64, 2.97, 32.91], [2.44, 7.02, 32.91], [-2.7, 3.27, 32.1], [-3.73, 11.34, 32.1], [-3.08, 9.36, 31.69], [-2.11, 1.29, 31.63], [-1.15, 10.12, 31.05], [-0.2, 2.12, 31.07], [-0.29, 8.36, 30.39], [-7.32, 4.42, 30.37], [1.28, 8.87, 30.17], [-5.67, 4.81, 30.16], [-4.75, 3.55, 29.72], [2.23, 7.62, 29.63], [-3.14, 3.57, 29.2], [-4.31, 11.33, 29.9], [-2.71, 1.98, 29.08], [-3.65, 10.03, 29.24], [-2.73, 9.57, 27.56], [-1.33, 8.24, 27.77], [0.16, 9.48, 27.59], [-0.24, 7.04, 46.97], [-0.03, 5.22, 46.87], [1.74, 5.81, 46.15], [-2.24, 4.31, 45.56], [-5.24, 8.29, 45.57], [-0.64, 4.77, 45.47], [-3.64, 8.79, 45.55], [-2.74, 7.5, 44.92], [0.28, 3.4, 44.95], [-1.17, 7.53, 44.5], [-6.18, 7.49, 44.51], [-0.6, 5.97, 44.24], [-5.62, 5.95, 44.24], [1.34, 6.26, 43.59], [-3.69, 6.27, 43.66], [-3.09, 4.33, 43.04], [1.94, 4.32, 43.06], [-1.21, 5.03, 42.56], [-4.25, 9.09, 42.57], [-0.26, 3.31, 41.81], [-3.29, 7.35, 41.81], [1.33, 3.78, 41.65], [-1.7, 7.82, 41.64], [-0.78, 6.53, 41.15], [-5.83, 6.53, 41.15], [0.82, 6.55, 40.7], [-4.22, 6.55, 40.7], [1.4, 5.01, 40.53], [-3.65, 5.01, 40.53], [-4.73, 9.31, 39.75], [-1.7, 5.27, 39.75], [-1.08, 3.31, 39.26], [-4.11, 7.35, 39.26], [0.83, 4.02, 38.77], [-2.2, 8.06, 38.77], [-6.3, 6.34, 38.0], [-1.25, 6.34, 38.0], [-4.72, 6.8, 37.83], [0.33, 6.8, 37.83], [1.26, 5.51, 37.35], [-3.79, 5.51, 37.35], [-5.22, 9.57, 36.89], [-2.19, 5.54, 36.89], [-4.64, 8.03, 36.73], [-1.61, 3.99, 36.73], [-2.7, 8.29, 35.95], [0.33, 4.25, 35.95], [0.95, 2.29, 35.46], [-2.08, 6.33, 35.46], [-5.21, 7.04, 34.96], [-0.16, 7.04, 34.96], [-4.27, 5.32, 34.19], [0.78, 5.32, 34.19], [-2.68, 5.78, 34.02], [2.37, 5.78, 34.02], [-4.78, 8.53, 33.55], [-1.75, 4.49, 33.55], [-3.18, 8.55, 33.1], [-0.16, 4.53, 33.07], [-2.61, 7.01, 32.92], [0.41, 2.97, 32.91], [-0.66, 7.29, 32.11], [-5.72, 7.28, 32.16], [-5.13, 5.34, 31.66], [-0.05, 5.36, 31.66], [-3.16, 5.98, 31.11], [1.93, 6.02, 31.09], [-2.22, 4.28, 30.44], [-5.3, 8.31, 30.47], [-0.63, 4.8, 30.19], [-3.71, 8.73, 30.27], [-2.8, 7.48, 29.82], [0.29, 3.54, 29.73], [-1.25, 7.55, 29.22], [-6.21, 7.6, 29.13], [-0.62, 6.04, 29.17], [-5.66, 6.02, 29.1], [-4.25, 5.8, 27.75], [-2.9, 4.33, 27.82], [-1.29, 5.28, 27.46]], "largest_force_eV_per_A": 0.074}, "notes_on_the_results": {"warnings": ["Alone, the slab of CuPN₂ has states deep in its gap, as a face that isn't fully reconstructed does. Its bare levels, the dipole and the work may therefore be far from a real surface's, and so may the line-up where the crystals hardly bond.", "The joined cell has next to no gap in r²SCAN, so the offsets depend on how the states there are filled.", "The joined cell has rearranged, moving an atom of Cu in CuPN₂ by 1.5 Å, and another search could end elsewhere.", "Alone, the slab of CuPN₂ has rearranged, moving an atom of Cu by 1.3 Å, much as in the joined cell. Its bare levels are that slab's, and the work is measured against it."]}, "run_times": ["structure search with the learned potential PET-MAD and D3 (250 atoms): 877 s on 16 vCPUs (AMD EPYC).", "r²SCAN+rVV10 potentials and edges of a bulk crystal in our DFT code, 2 runs (6 to 8 atoms): 6 to 9 s each on 16 vCPUs (AMD EPYC, Intel Xeon).", "HSE06 band edges of a bulk crystal in our DFT code, 2 runs (6 to 8 atoms): 8 to 19 s each on 16 vCPUs (AMD EPYC, Intel Xeon).", "r²SCAN+rVV10 relaxation of a slab in our DFT code, 3 runs (90 to 250 atoms): 94 to 1,639 s each on 16 vCPUs (Intel Xeon).", "r²SCAN+rVV10 single point of a slab in our DFT code (250 atoms): 569 s on 60 vCPUs (Intel Xeon).", "r²SCAN+rVV10 single point of a slab in our DFT code, 2 runs (90 to 160 atoms): 93 to 300 s each on 16 vCPUs (Intel Xeon)."]}